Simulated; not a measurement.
{"film": "amorphous In–Sn–Zn oxide (In:Sn:Zn = 4:1:1)", "defect": "an oxygen vacancy", "series": "Oxygen vacancies in amorphous In–Sn–Zn oxide (In:Sn:Zn = 4:1:1), from site to site", "method": "Plane-wave PAW DFT in our DFT code, at the one k-point (¼, ¼, ¼) and at the film's own fixed lattice. r²SCAN found the structures, with the middle of a smooth cutoff at 330 eV in the searches and then at 540 eV. HSE06, DD-PBE0 and HISS are single points at those structures, at 510 eV. DD-PBE0 has 1/ε∞ = 0.248 of exact exchange, by the film's calculated ε∞, and HISS is a double range-separated hybrid. An even number of electrons was relaxed without spin, and then tested for a lower magnetic state in r²SCAN, but in the hybrids only at saddles with a narrow gap. \"HSE06, relaxed\" is no single point, but has each structure converged again in HSE06. At each charge DFT relaxed starting structures about the site, and for a full shell that stayed there a learned potential proposed more. The lowest form at the site was taken, which needn't be the lowest in the cell. Where hops were searched, it then settled, step by step, into any lower minimum that it reaches with its electrons kept, either over less than 0.2 eV or, if that minimum is no hop away, by a way no higher than its lowest hop. Values are for the settled form unless they say otherwise. A vacancy lies at that O site of the perfect film which is left over when all O are matched to those by the least movement, so it can move while trapped electrons stay on some of the same metals. An ionised one often settles at another site, and its main level then includes that move. Annealing, which wasn't done, would let an ionised one find lower sites and the glass close up further about it, and so raise its levels. Where no other start held two electrons, some moved metals or an O by 1 to 3 Å to make room for them, and how fast such a form arises is unknown. A hop moves an O or H by over 1.5 Å to another site, or changes what an H is bonded to. It keeps any trapped electrons at every minimum and saddle on its way, and in r²SCAN has a barrier back of at least 0.15 eV. Its barrier is r²SCAN's highest saddle over the start, with no zero-point energy or correction for images. Where it has several, those within 0.1 eV of that one were tested too, and some lower ones, as where its prefactor is large. Its rate adds the waiting time over any of them that lengthens the wait by a quarter or more in some method. An untested one may still be the slowest. A rate is along that one way, and counts no time in any minimum but the start. A hop's end may fall further. A single hop may be undone, so these aren't the activation energies of diffusion. Climbing-image nudged elastic bands (NEBs) ran towards the likeliest neighbouring minima. A saddle was sought at each hump, and any that converged was relaxed down both sides, until saddles, or NEBs with no hump, joined the two ends, or a few rounds had run. The lowest hops found are given, with each sort of end in turn. Rates are from harmonic transition-state theory with quantum modes and no thermal expansion, times Skodje and Truhlar's tunnelling factor for a parabolic barrier. A prefactor is one saddle's rate divided by exp(−barrier/kT), so it includes the zero-point energy, which the barrier leaves out. Every method's rate has r²SCAN's prefactor, in which any other mode within 15 cm⁻¹ of zero counts as 15. The modes are the whole cell's, at the lower cutoff. Structures and charges are r²SCAN's. A metal counts as bonded to O and to H within 2.65 and 2.45 Å for In, 2.6 and 2.35 Å for Sn and 2.5 and 2.25 Å for Zn. A bond to O is broken or made if it passes that by 0.15 Å on both sides. Coordinates are in Å from the O, the vacant site, the H or the middle of two H.", "film's_making": "The film is modelled by 6 cubic and periodic cells of 150 atoms, with no surface and no hydrogen of their own. They're fully oxidised (In at +3, Sn at +4, Zn at +2), so no cation dopes them, and they have no carriers. A learned potential cooled each from a melt, at 30 K/ps from 1,900 to 700 K, at no pressure. Its cations began mixed at random, and cells so small can't show whether they would separate. r²SCAN relaxed the cells to zero pressure, though a cube keeps a shear stress, mostly of 1 to 2 GPa, and aged them: it put a vacancy (neutral, and +2) or a proton at each O, or a hydride beside each metal atom, relaxed, undid that and relaxed again, and kept forms that were over 0.04 eV lower with no O–O or metal–metal bond. A wider search can still find lower ones. A sputtered or ALD film isn't made so, and its structure may differ.", "known_errors": "A random sample of defects was repeated, across some tens of amorphous oxides of In or Sn with various other cations. At the same structures, 55 r²SCAN barriers differed in VASP by 0.04 eV (root mean square; 5% of their mean). Against the RPA at the same structures, 227 barriers differed by 14% of their mean in r²SCAN, 8% in HSE06, 7% in DD-PBE0 and 18% in HISS (root mean squares). On average r²SCAN's were 7% lower, and HISS's 7% higher. The following tests are of the same methods in amorphous In–Ga–Zn oxides, and not in this film. At 34 sites r²SCAN's search was repeated with twice the effort and another seed. Of their 50 lowest barriers, 37 stayed within 0.05 eV. The rest moved by a median of 24%, and three several-fold, mostly as the defect began in another form. At the full cutoff and with opposite finite differences, 12 hops' r²SCAN prefactors moved by 0.08 of a decade (root mean square; 20%), but the harmonic approximation itself wasn't tested. Converged again in cells eight times as large, in r²SCAN at the lower cutoff, 61 barriers moved by 0.10 eV (root mean square; 12% of their mean), and most where the defect rearranges the film widely. Nine more had saddles whose filled level lay over r²SCAN's conduction edge or within 0.3 eV of it, and at least four of those ionised. Even with their electrons kept at the defect, the nine fell by 25% on average (17% in HSE06 at those structures), and two by over 75%. ", "lab_check": "Nothing that this method gives for defects in this film has been checked against measurements. Against six measured amorphous oxides with Sn or Mg, HSE06's gaps were on average 31% too narrow, and HISS's and DD-PBE0's 12 and 15% off (root mean squares). What follows is of the same method in oxides of In, Ga and Zn alone. We found no measured barrier or rate that is known to be this defect's, so these values are unchecked. Models of films' anneals and transistors' drift that were built on like calculations have missed their tests against measurements.", "cell": {"atoms": "In40 Sn10 Zn10 O90", "side_Å": 12.47, "film's_density_g/cm³": 6.72}, "site": "cell 6, site 86 (In4Sn), an O that was chosen at random, apart from its cell's others", "charges": [{"charge": "+2", "start": {"vacant_O_site_in_the_perfect_film,_which_isn't_the_chosen_one": {"its_metals_(and_how_many_O_each_has)": "In at 2.06 Å (6 O), Sn at 2.10 Å (6 O), In at 2.17 Å (6 O)", "Bader_charge_e": -1.27, "electron's_potential_energy_over_the_mean_at_O_eV": 0.31}}, "search": "11 relaxations at neighbouring places, 25 NEBs and 24 saddles", "hops": [{"hop": "the vacancy moves", "saddles_on_the_way": 4, "at_the_highest": "a rearrangement on the way", "film's_change": {"furthest_move": "O by 1.80 Å", "move_over_0.5_Å": "14 O, 6 In, 2 Zn and 1 Sn", "bonds_broken": "8 In–O and 5 Zn–O", "bonds_made": "5 In–O, 2 Sn–O and 5 Zn–O"}, "saddle": {"its_unstable_mode_moves_most": "Zn", "moving_O's_metals": "In at 2.08 Å (5 O), In at 2.13 Å (6 O), In at 2.19 Å (6 O)", "atoms_within_3.5_Å_of_the_moving_O_xyz": "O 0.00 0.00 0.00; In -0.33 -1.12 1.72; In -1.97 0.15 -0.79; In 0.71 1.89 0.85; Zn 0.93 -0.40 -2.33; O -0.92 -0.92 -2.34; O -1.24 2.40 -0.05; O 0.78 0.52 2.56; O 1.12 -2.48 -1.31; O 1.15 2.65 -1.48; In -0.96 -2.94 -1.23; O 1.53 -2.20 2.03; O -0.96 -3.04 1.08; O -3.19 0.43 1.13; O -2.78 -2.01 -0.47", "imaginary_wavenumber_cm⁻¹": 55}, "end": {"metals_about_the_emptied_site": "In2Zn"}, "end_over_the_start_eV": {"r²SCAN": 0.91, "HSE06": 0.74, "DD-PBE0": 0.74, "HISS": 0.59, "HSE06, relaxed": 0.71}, "barrier_eV": {"r²SCAN": 1.23, "HSE06": 1.14, "DD-PBE0": 1.15, "HISS": 1.21, "HSE06, relaxed": 1.14}, "barrier's_range_across_methods": {"eV": 0.08, "percent_of_their_mean": 7}, "repeats": [{"method": "Exact exchange with RPA correlation in our DFT code, on r²SCAN's orbitals, with a screening cutoff of 200 eV and at the same k-point and structures. The program warns of so coarse a mesh, but in one InGaZnO₄ cell a 2×2×2 one moved a level and two barriers by under 0.01 eV (about 1% of a barrier).", "barrier_eV": 1.12}], "zero-point_change_eV": 0.0, "other_saddles_that_slow_it": [{"over_r²SCAN's_highest_eV": {"r²SCAN": -0.04, "HSE06": 0.04, "DD-PBE0": 0.04, "HISS": 0.07}, "imaginary_wavenumber_cm⁻¹": 64, "zero-point_change_eV": 0.0, "prefactor_THz": {"100 °C": 9.0, "250 °C": 9.5, "400 °C": 9.7}}], "rates": {"100 °C": {"prefactor_THz": 18.0, "log10_of_the_rate_per_second": {"r²SCAN": -3.5, "HSE06": -3.1, "DD-PBE0": -3.2, "HISS": -4.3, "HSE06, relaxed": -3.0}, "range_in_decades": 1.3}, "250 °C": {"prefactor_THz": 19.0, "log10_of_the_rate_per_second": {"r²SCAN": 1.2, "HSE06": 1.5, "DD-PBE0": 1.4, "HISS": 0.6, "HSE06, relaxed": 1.5}, "range_in_decades": 0.9}, "400 °C": {"prefactor_THz": 20.0, "log10_of_the_rate_per_second": {"r²SCAN": 3.8, "HSE06": 4.0, "DD-PBE0": 4.0, "HISS": 3.3, "HSE06, relaxed": 4.1}, "range_in_decades": 0.7}}, "notes": ["Its rates count the other saddle given too, while the barrier and the prefactor beside them are those of r²SCAN's highest alone. A height over it is from single points at both saddles, as the search left them, with spin tested only at a narrow gap. Relaxed HSE06 takes HSE06's."]}, {"hop": "the vacancy moves", "saddles_on_the_way": 3, "film's_change": {"furthest_move": "O by 1.72 Å", "move_over_0.5_Å": "11 O, 1 Zn and 4 In", "bonds_broken": "7 In–O, 1 Sn–O and 3 Zn–O", "bonds_made": "4 In–O, 1 Sn–O and 3 Zn–O"}, "saddle": {"its_unstable_mode_moves_most": "O", "moving_O's_metals": "In at 2.07 Å (6 O), In at 2.09 Å (6 O)", "atoms_within_3.5_Å_of_the_moving_O_xyz": "O 0.00 0.00 0.00; In -0.72 -0.13 1.94; In 0.08 1.25 -1.68; O 0.37 -0.98 -2.43; In -1.58 -1.32 -1.81; In 1.86 -1.86 -1.21; O 2.18 1.54 -1.57; O -1.96 0.78 -2.28; O -2.70 0.74 1.36; O 0.14 1.67 2.63; O 1.36 -2.80 0.62; Sn 2.98 1.20 0.23; O 3.17 -0.85 0.22; O 1.22 -0.69 3.05; O -1.61 -2.27 1.87; In 0.28 3.17 1.33; O 0.08 3.37 -0.81", "imaginary_wavenumber_cm⁻¹": 136}, "end": {"metals_about_the_emptied_site": "In3Zn"}, "end_over_the_start_eV": {"r²SCAN": 0.94, "HSE06": 0.9, "DD-PBE0": 0.9, "HISS": 0.88, "HSE06, relaxed": 0.87}, "barrier_eV": {"r²SCAN": 1.34, "HSE06": 1.25, "DD-PBE0": 1.25, "HISS": 1.18, "HSE06, relaxed": 1.25}, "barrier's_range_across_methods": {"eV": 0.15, "percent_of_their_mean": 12}, "zero-point_change_eV": 0.04, "rates": {"100 °C": {"prefactor_THz": 0.96, "log10_of_the_rate_per_second": {"r²SCAN": -6.1, "HSE06": -4.9, "DD-PBE0": -5.0, "HISS": -4.0, "HSE06, relaxed": -4.9}, "range_in_decades": 2.1}, "250 °C": {"prefactor_THz": 1.2, "log10_of_the_rate_per_second": {"r²SCAN": -0.8, "HSE06": 0.0, "DD-PBE0": 0.0, "HISS": 0.7, "HSE06, relaxed": 0.1}, "range_in_decades": 1.5}, "400 °C": {"prefactor_THz": 1.4, "log10_of_the_rate_per_second": {"r²SCAN": 2.1, "HSE06": 2.8, "DD-PBE0": 2.7, "HISS": 3.3, "HSE06, relaxed": 2.8}, "range_in_decades": 1.1}}}, {"hop": "the vacancy moves", "saddles_on_the_way": 2, "film's_change": {"furthest_move": "O by 2.54 Å", "move_over_0.5_Å": "7 O, 2 In and 1 Zn", "bonds_broken": "6 In–O, 1 Sn–O and 2 Zn–O", "bonds_made": "7 In–O, 2 Sn–O and 1 Zn–O"}, "saddle": {"its_unstable_mode_moves_most": "O", "moving_O's_metals": "In at 2.10 Å (5 O), In at 2.17 Å (6 O), In at 2.23 Å (6 O)", "atoms_within_3.5_Å_of_the_moving_O_xyz": "O 0.00 0.00 0.00; In -1.66 1.00 0.80; In -0.71 -2.01 0.41; In 1.77 -0.67 -1.18; O 2.29 1.25 -0.21; In 0.59 2.25 -1.31; O -2.45 -0.92 0.87; O 1.22 -2.55 -0.24; O 0.60 0.63 -2.71; O -0.54 2.82 0.43; In 1.95 1.11 1.92; O -1.65 -2.33 -1.63; O 1.82 -0.79 2.66; Sn -0.88 -0.94 -3.08; O 0.89 -1.83 -2.82", "imaginary_wavenumber_cm⁻¹": 92}, "end": {"metals_about_the_emptied_site": "In3Zn"}, "end_over_the_start_eV": {"r²SCAN": 0.87, "HSE06": 0.91, "DD-PBE0": 0.91, "HISS": 1.03, "HSE06, relaxed": 0.9}, "barrier_eV": {"r²SCAN": 1.39, "HSE06": 1.43, "DD-PBE0": 1.43, "HISS": 1.58, "HSE06, relaxed": 1.43}, "barrier's_range_across_methods": {"eV": 0.18, "percent_of_their_mean": 13}, "zero-point_change_eV": -0.02, "rates": {"100 °C": {"prefactor_THz": 6.7, "log10_of_the_rate_per_second": {"r²SCAN": -6.0, "HSE06": -6.5, "DD-PBE0": -6.5, "HISS": -8.5, "HSE06, relaxed": -6.5}, "range_in_decades": 2.5}, "250 °C": {"prefactor_THz": 6.6, "log10_of_the_rate_per_second": {"r²SCAN": -0.6, "HSE06": -1.0, "DD-PBE0": -1.0, "HISS": -2.4, "HSE06, relaxed": -0.9}, "range_in_decades": 1.8}, "400 °C": {"prefactor_THz": 6.5, "log10_of_the_rate_per_second": {"r²SCAN": 2.4, "HSE06": 2.1, "DD-PBE0": 2.1, "HISS": 1.0, "HSE06, relaxed": 2.1}, "range_in_decades": 1.4}}}]}, {"charge": "0", "start": {"vacant_O_site_in_the_perfect_film": {"its_metals_(and_how_many_O_each_has)": "Sn at 2.13 Å (6 O), In at 2.29 Å (6 O), In at 2.31 Å (6 O), In at 2.40 Å (6 O), In at 2.53 Å (6 O)", "Bader_charge_e": -1.33, "electron's_potential_energy_over_the_mean_at_O_eV": -0.08}, "trapped_electrons": {"of_the_highest_filled_level": "Sn with 5 O has 22% (and gains 0.88 e), In with 5 O has 7% (and gains 0.18 e)", "closest_of_those_metals": "Sn–In at 3.19 Å, against 3.81 in the perfect film"}}, "search": "13 relaxations at neighbouring places, 9 NEBs and 11 saddles", "ionising": "It can give electrons to the conduction band. In r²SCAN the lowest such way found has its top 0.03 eV over the start. That is only an upper bound, and has no rate, since the band lies well over its true edge at this k-point.", "hops": "None with a converged saddle and its electrons trapped all the way was found within about 3.5 eV, which doesn't show that there is none.", "notes": ["The search went on past any minimum in which its electrons stayed on the same two metals, or in the same lone pair of a Sn, Sb or Ge, and counted that as its own site."]}], "note_on_the_runs": "A run of rough relaxations has up to four, with the time of all and the steps of the longest.", "run_times": ["rough r²SCAN relaxations of a search, in our DFT code, 7 runs (149 atoms): 213 to 1,091 s each on 4 vCPUs (AMD EPYC, Intel Xeon).", "rough r²SCAN bands, with their saddles and descents, in our DFT code, 34 runs (149 atoms): 161 to 3,166 s each on 4 vCPUs (AMD EPYC, AMD EPYC 9755, Intel Xeon).", "r²SCAN saddle search and single point, in our DFT code, 4 runs (149 atoms): 213 to 273 s each on 8 vCPUs (AMD EPYC, AMD EPYC 9755).", "single points in HSE06, DD-PBE0, HISS, with the search for lower states, in our DFT code, 6 runs (149 atoms): 35 to 53 s each on one H100.", "HSE06 saddle search and single point, in our DFT code, 3 runs (149 atoms): 26 to 30 s each on one H100.", "r²SCAN relaxation and single point, in our DFT code, 3 runs (149 atoms): 161 to 326 s each on 8 vCPUs (AMD EPYC 9755, Intel Xeon).", "HSE06 relaxation and single point, in our DFT code, 3 runs (149 atoms): 21 s each on one H100.", "the whole cell's rough r²SCAN force constants, by finite differences, in our DFT code, 5 runs (149 atoms): 130 to 198 s each on one H100.", "single point with r²SCAN, then the RPA, in our DFT code, 2 runs (149 atoms): 74 to 79 s each on one H100.", "single points in r²SCAN, HSE06, DD-PBE0, HISS, with the search for lower states, in our DFT code, 2 runs (149 atoms): 43 to 44 s each on one H100."]}